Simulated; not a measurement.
{"material": "P6₃/mmc WSe₂(0001) on P-4m2 Si₃Ge(110) [diamond structure (100)]", "family": "junctions of semiconductors and insulators", "design": {"substrate": "Si3Ge", "film": "WSe2", "fit": 1}, "method": "One abrupt interface between two stoichiometric slabs in vacuum, at 0 K, with the film strained to the substrate. Indices are on the axes of each space group's standard setting. Each crystal was relaxed beforehand in r²SCAN+rVV10 in VASP. The learned potential PET-MAD ranked its faces and endings, and with D3 chose the arrangement, and but for magnetic metals and some other magnets set the film's thinning and inner displacements and each slab's far face, which DFT holds as they are. r²SCAN+rVV10 in our DFT code (PAW, 480 eV, dipole correction) relaxed up to 6 Å on each side of the interface, and the same atoms of each slab alone, for up to three pairs of endings. The values are those of the pair with the highest work of separation less the cost of its two cuts, which is the potential's less what the bare slabs gain in DFT. Band edges are those of the unstrained bulk crystals in HSE06, plus any spin–orbit shift from r²SCAN in VASP, lined up by the atoms' potentials in each slab's middle, and followed to the interface along any field there.", "check_against_measurements": {"summary": "The valence offsets were compared with published measurements on 103 pairs, whatever face was measured, and the conduction offsets on 40, many of them derived from measured gaps. They were 0.91 and 0.93 eV off (root mean square). Half of the valence offsets were within 0.38 eV, but 19 missed by over 1 eV, and the worst by 3.9 eV. Sorted afterwards, those with a face that is said to be made neutral by a partly filled plane, or with a warning of a field, did no better than predicting no change, and those with a gap of over 6 eV were about 1.2 eV off. The work and the dipole are unchecked. About a fifth of the library was added after this comparison: most of its magnets, ordered alloys and semimetals, every crystal of over 24 atoms, and those with Pr, Nd or a noble gas.", "properties": {"valence offset": {"bar": "missed, with a mean error in a change of 0.92 eV, against a bar of 0.35 and 1.76 for predicting no change", "least_change_taken_as_resolved": "0.95 eV"}, "conduction offset": {"bar": "missed, with a mean error in a change of 0.70 eV, against a bar of 0.35 and 1.42 for predicting no change", "least_change_taken_as_resolved": "0.95 eV"}}}, "warnings": ["Under this face, Si₃Ge's ordered cell has planes with unlike shares of Si and Ge, where a random alloy's are alike. So its bare levels and the values belong to this ordering and ending, and needn't be the alloy's.", "Si₃Ge is a small ordered cell, which stands for a crystal whose mixed atoms are usually disordered. Its gap and band edges may differ from a random one's by a few tenths of an eV.", "Nothing tests how far the two crystals would react in time, or whether this interface could be grown. Other faces, endings or oxygen contents can give very different values."], "caution": "Some of these results are doubtful; see the notes after them.", "substrate": {"formula": "Si3Ge", "space_group": "P-4m2", "lattice_lengths_A": [3.868, 3.868, 5.496], "face": "(110)", "cells_in_the_ending": 1, "outer_planes_before_relaxing": "Si, SiGe at 1.4 Å, Si₂ at 2.7 Å (the cut goes through a plane of Si₂, and leaves it partly filled, with Si)", "on_the_relaxed_bare_face": "each element's outermost atom lies at a depth of 0.0 Å for Si and 0.9 Å for Ge", "hse06_gap_eV": 0.82, "r2scan_rvv10_gap_without_spin_orbit_coupling_eV": 0.47, "spin_orbit_coupling_included": true, "bare_ionisation_energy_eV": 5.15, "bare_electron_affinity_eV": 4.33}, "film": {"formula": "WSe2", "space_group": "P6_3/mmc", "lattice_lengths_A": [3.299, 3.299, 13.083], "face": "(0001)", "cells_in_the_ending": 1, "outer_planes_before_relaxing": "Se, W at 1.7 Å", "on_the_relaxed_bare_face": "each element's outermost atom lies at a depth of 0.0 Å for Se and 1.7 Å for W", "note": "The lattice lengths are the unstrained crystal's, and the bare levels the strained film's.", "hse06_gap_eV": 1.42, "r2scan_rvv10_gap_without_spin_orbit_coupling_eV": 1.12, "spin_orbit_coupling_included": true, "bare_ionisation_energy_eV": 5.0, "bare_electron_affinity_eV": 3.59}, "fit": "10 cells of WSe₂(0001) on 3 of Si₃Ge(110), with [1-100] along [001], in 90.2 Å² and 240 atoms; the film is strained by −0.5% and −3.8% in the plane and +1.5% along its normal", "values": {"valence_offset_eV": -0.46, "conduction_offset_eV": 0.13, "work_of_separation_J_per_m2": 0.32, "shortest_distance_across_A": 2.79, "interface_dipole_eV": -0.61, "alignment": "between types I and II, as the two conduction edges are nearly level"}, "standard_errors": {}, "definitions": {"valence_offset_eV": "The film's valence edge less the substrate's.", "conduction_offset_eV": "The film's conduction edge less the substrate's.", "work_of_separation_J_per_m2": "The energy to part the interface into two relaxed slabs, with the film still strained.", "shortest_distance_across_A": "The shortest distance between an atom of the substrate and one of the film.", "interface_dipole_eV": "How far joining raises the film's levels against the substrate's, from where a common vacuum level puts them."}, "search": ["the learned potential PET-MAD, with D3's dispersion, relaxed 32 placings, and has a work of separation of 0.13 J/m² for this one", "Si₃Ge ends, before relaxing and in one cell of its face, in Si, SiGe at 1.4 Å, Si₂ at 2.7 Å (the cut goes through a plane of Si₂, and leaves it partly filled, with Si)", "WSe₂ ends, before relaxing and in one cell of its face, in Se, W at 1.7 Å", "Si₃Ge's indices are on its ordered cell's axes, and its (110) is the (100) face of its parent diamond structure", "the far face of Si₃Ge, away from the interface, is capped with hydrogen, which the count of atoms includes"], "other_endings": [], "bonding": "shortest distance across 2.79 Å (Se–Si, the film's atom first); contacts within 1.17 times their covalent radii and 0.7 Å of both atoms' shortest: none", "structure": {"cell_A": [[0.0, 5.496, 0.0], [-16.411, 0.0, 0.0], [0.0, 0.0, 64.0]], "symbols": "Si Ge Si Si Si Ge Si Si Si Ge Si Si Si Ge Si Si Si Ge Si Si Si Ge Si Si Si Ge Si Si Si Ge Si Si Si Ge Si Si H H H H Si Ge Si Si Si Ge Si Si Si Ge Si Si Si Ge Si Si Si Ge Si Si Si Ge Si Si Si Ge Si Si Si Ge Si Si Si Ge Si Si H H H H Si Ge Si Si Si Ge Si Si Si Ge Si Si Si Ge Si Si Si Ge Si Si Si Ge Si Si Si Ge Si Si Si Ge Si Si Si Ge Si Si H H H H Se W Se Se W Se Se W Se Se W Se Se W Se Se W Se Se W Se Se W Se Se W Se Se W Se Se W Se Se W Se Se W Se Se W Se Se W Se Se W Se Se W Se Se W Se Se W Se Se W Se Se W Se Se W Se Se W Se Se W Se Se W Se Se W Se Se W Se Se W Se Se W Se Se W Se Se W Se Se W Se Se W Se Se W Se Se W Se Se W Se Se W Se Se W Se Se W Se Se W Se", "substrate_atoms": 120, "positions_from_the_learned_potential_A": [[-6.9, 1.4, 7.46], [-11.01, 0.07, 8.82], [-8.16, 2.71, 8.88], [-9.59, 1.4, 10.19], [-6.82, 4.1, 10.19], [-8.21, 5.49, 11.55], [-10.93, 2.76, 11.57], [-6.84, 1.41, 12.92], [-9.57, 4.09, 12.93], [-10.94, 0.0, 14.3], [-8.21, 2.75, 14.3], [-9.57, 1.4, 15.67], [-6.84, 4.09, 15.67], [-8.21, 0.0, 17.03], [-10.94, 2.75, 17.03], [-6.84, 1.4, 18.4], [-9.57, 4.09, 18.4], [-10.94, 0.0, 19.77], [-8.21, 2.75, 19.77], [-9.57, 1.4, 21.14], [-6.84, 4.09, 21.14], [-8.21, 0.0, 22.5], [-10.94, 2.75, 22.5], [-6.84, 1.4, 23.87], [-9.57, 4.09, 23.87], [-10.94, 0.0, 25.24], [-8.21, 2.75, 25.24], [-9.56, 1.39, 26.64], [-6.84, 4.09, 26.66], [-8.24, 5.48, 28.06], [-10.96, 2.71, 28.02], [-6.83, 1.38, 29.45], [-9.67, 4.08, 29.46], [-11.08, 5.47, 30.93], [-8.37, 2.61, 30.78], [-6.83, 4.12, 31.52], [-7.76, 0.55, 6.59], [-6.04, 2.25, 6.58], [-10.17, 4.77, 7.83], [-8.98, 3.56, 7.97], [-1.43, 1.4, 7.46], [-5.54, 0.07, 8.82], [-2.69, 2.71, 8.88], [-4.12, 1.4, 10.19], [-1.34, 4.1, 10.19], [-2.74, 5.49, 11.55], [-5.46, 2.76, 11.57], [-1.37, 1.41, 12.92], [-4.1, 4.09, 12.93], [-5.47, 0.0, 14.3], [-2.74, 2.75, 14.3], [-4.1, 1.4, 15.67], [-1.37, 4.09, 15.67], [-2.74, 0.0, 17.03], [-5.47, 2.75, 17.03], [-1.37, 1.4, 18.4], [-4.1, 4.09, 18.4], [-5.47, 0.0, 19.77], [-2.74, 2.75, 19.77], [-4.1, 1.4, 21.14], [-1.37, 4.09, 21.14], [-2.74, 0.0, 22.5], [-5.47, 2.75, 22.5], [-1.37, 1.4, 23.87], [-4.1, 4.09, 23.87], [-5.47, 0.0, 25.24], [-2.74, 2.75, 25.24], [-4.11, 1.43, 26.63], [-1.42, 4.13, 26.58], [-2.74, 0.03, 28.02], [-5.45, 2.76, 28.06], [-1.34, 1.49, 29.32], [-4.1, 4.16, 29.46], [-5.2, 0.28, 30.95], [-2.41, 3.04, 30.69], [-0.37, 3.87, 31.58], [-2.29, 0.55, 6.59], [-0.57, 2.25, 6.58], [-4.7, 4.77, 7.83], [-3.51, 3.56, 7.97], [-12.37, 1.4, 7.46], [-0.07, 0.07, 8.82], [-13.64, 2.71, 8.88], [-15.06, 1.4, 10.19], [-12.29, 4.1, 10.19], [-13.68, 5.49, 11.55], [-16.4, 2.76, 11.57], [-12.31, 1.41, 12.92], [-15.04, 4.09, 12.93], [0.0, 0.0, 14.3], [-13.68, 2.75, 14.3], [-15.04, 1.4, 15.67], [-12.31, 4.09, 15.67], [-13.68, 0.0, 17.03], [0.0, 2.75, 17.03], [-12.31, 1.4, 18.4], [-15.04, 4.09, 18.4], [0.0, 0.0, 19.77], [-13.68, 2.75, 19.77], [-15.04, 1.4, 21.14], [-12.31, 4.09, 21.14], [-13.68, 0.0, 22.5], [0.0, 2.75, 22.5], [-12.31, 1.4, 23.87], [-15.04, 4.09, 23.87], [0.0, 0.0, 25.24], [-13.68, 2.75, 25.24], [-15.04, 1.4, 26.58], [-12.26, 4.03, 26.58], [-13.62, 5.45, 27.87], [-0.04, 2.78, 27.86], [-12.36, 1.31, 29.35], [-15.07, 4.11, 29.2], [-15.99, 0.44, 30.58], [-14.18, 2.35, 30.5], [-12.66, 3.67, 31.7], [-13.23, 0.55, 6.59], [-11.51, 2.25, 6.58], [-15.64, 4.77, 7.83], [-14.45, 3.56, 7.97], [-5.69, 5.22, 57.42], [-4.05, 4.32, 55.73], [-5.69, 5.22, 54.04], [-4.05, 4.3, 50.71], [-5.69, 5.2, 49.02], [-4.05, 4.3, 47.33], [-5.69, 5.21, 44.06], [-4.05, 4.31, 42.37], [-5.69, 5.21, 40.67], [-4.01, 4.28, 37.37], [-5.63, 5.19, 35.66], [-4.0, 4.28, 33.98], [-8.97, 5.22, 57.42], [-7.33, 4.32, 55.73], [-8.97, 5.22, 54.04], [-7.33, 4.3, 50.71], [-8.97, 5.2, 49.02], [-7.33, 4.3, 47.33], [-8.97, 5.21, 44.06], [-7.33, 4.31, 42.37], [-8.97, 5.21, 40.67], [-7.28, 4.28, 37.36], [-8.91, 5.19, 35.67], [-7.26, 4.28, 33.98], [-7.33, 2.48, 57.42], [-5.69, 1.57, 55.73], [-7.33, 2.48, 54.04], [-5.69, 1.55, 50.71], [-7.33, 2.46, 49.02], [-5.69, 1.55, 47.33], [-7.33, 2.46, 44.06], [-5.69, 1.56, 42.37], [-7.33, 2.46, 40.67], [-5.65, 1.54, 37.36], [-7.29, 2.43, 35.66], [-5.64, 1.55, 33.98], [-12.25, 5.22, 57.42], [-10.61, 4.32, 55.73], [-12.25, 5.22, 54.04], [-10.61, 4.3, 50.71], [-12.26, 5.2, 49.02], [-10.62, 4.3, 47.33], [-12.26, 5.21, 44.06], [-10.62, 4.31, 42.37], [-12.26, 5.21, 40.67], [-10.57, 4.27, 37.34], [-12.19, 5.18, 35.64], [-10.53, 4.26, 33.98], [-10.61, 2.48, 57.42], [-8.97, 1.57, 55.73], [-10.61, 2.48, 54.04], [-8.97, 1.55, 50.71], [-10.62, 2.46, 49.02], [-8.97, 1.55, 47.33], [-10.62, 2.46, 44.06], [-8.97, 1.56, 42.37], [-10.62, 2.46, 40.67], [-8.93, 1.53, 37.36], [-10.56, 2.42, 35.65], [-8.92, 1.52, 33.97], [-15.53, 5.22, 57.42], [-13.89, 4.32, 55.73], [-15.54, 5.22, 54.04], [-13.9, 4.3, 50.71], [-15.54, 5.2, 49.02], [-13.9, 4.3, 47.33], [-15.54, 5.21, 44.06], [-13.9, 4.31, 42.37], [-15.54, 5.21, 40.67], [-13.84, 4.27, 37.32], [-15.47, 5.19, 35.64], [-13.8, 4.28, 33.92], [-13.89, 2.48, 57.42], [-12.25, 1.57, 55.73], [-13.89, 2.48, 54.04], [-12.26, 1.55, 50.71], [-13.9, 2.46, 49.02], [-12.26, 1.55, 47.33], [-13.9, 2.46, 44.06], [-12.26, 1.56, 42.37], [-13.9, 2.46, 40.67], [-12.21, 1.52, 37.33], [-13.84, 2.43, 35.62], [-12.18, 1.54, 33.94], [-2.4, 5.22, 57.42], [-0.77, 4.32, 55.73], [-2.41, 5.22, 54.04], [-0.77, 4.3, 50.71], [-2.41, 5.2, 49.02], [-0.77, 4.3, 47.33], [-2.41, 5.21, 44.06], [-0.77, 4.31, 42.37], [-2.41, 5.21, 40.67], [-0.7, 4.29, 37.34], [-2.39, 5.2, 35.68], [-0.75, 4.29, 34.02], [-0.76, 2.48, 57.42], [-15.54, 1.57, 55.73], [-0.77, 2.48, 54.04], [-15.54, 1.55, 50.71], [-0.77, 2.46, 49.02], [-15.54, 1.55, 47.33], [-0.77, 2.46, 44.06], [-15.54, 1.56, 42.37], [-0.77, 2.46, 40.67], [-15.47, 1.53, 37.33], [-0.72, 2.43, 35.66], [-15.5, 1.54, 33.96], [-4.04, 2.48, 57.42], [-2.41, 1.57, 55.73], [-4.05, 2.48, 54.04], [-2.41, 1.55, 50.71], [-4.05, 2.46, 49.02], [-2.41, 1.55, 47.33], [-4.05, 2.46, 44.06], [-2.41, 1.56, 42.37], [-4.05, 2.46, 40.67], [-2.36, 1.55, 37.37], [-4.0, 2.45, 35.67], [-2.38, 1.54, 33.97]], "relaxed_positions_A": [[-6.9, 1.4, 7.46], [-11.01, 0.07, 8.82], [-8.16, 2.71, 8.88], [-9.59, 1.4, 10.19], [-6.82, 4.1, 10.19], [-8.21, 5.49, 11.55], [-10.93, 2.76, 11.57], [-6.84, 1.41, 12.92], [-9.57, 4.09, 12.93], [-10.94, 0.0, 14.3], [-8.21, 2.75, 14.3], [-9.57, 1.4, 15.67], [-6.84, 4.09, 15.67], [-8.21, 0.0, 17.03], [-10.94, 2.75, 17.03], [-6.84, 1.4, 18.4], [-9.57, 4.09, 18.4], [-10.94, 0.0, 19.77], [-8.21, 2.75, 19.77], [-9.57, 1.4, 21.14], [-6.84, 4.09, 21.14], [-8.21, 0.0, 22.5], [-10.94, 2.75, 22.5], [-6.84, 1.4, 23.87], [-9.57, 4.09, 23.87], [-10.94, 0.0, 25.24], [-8.21, 2.75, 25.24], [-9.57, 1.38, 26.59], [-6.83, 4.09, 26.66], [-8.26, 5.49, 28.01], [-10.91, 2.68, 27.99], [-6.86, 1.38, 29.42], [-9.68, 4.09, 29.46], [-11.37, 5.09, 31.01], [-8.84, 2.12, 30.83], [-7.32, 3.7, 30.68], [-7.76, 0.55, 6.59], [-6.04, 2.25, 6.58], [-10.17, 4.77, 7.83], [-8.98, 3.56, 7.97], [-1.43, 1.4, 7.46], [-5.54, 0.07, 8.82], [-2.69, 2.71, 8.88], [-4.12, 1.4, 10.19], [-1.34, 4.1, 10.19], [-2.74, 5.49, 11.55], [-5.46, 2.76, 11.57], [-1.37, 1.41, 12.92], [-4.1, 4.09, 12.93], [-5.47, 0.0, 14.3], [-2.74, 2.75, 14.3], [-4.1, 1.4, 15.67], [-1.37, 4.09, 15.67], [-2.74, 0.0, 17.03], [-5.47, 2.75, 17.03], [-1.37, 1.4, 18.4], [-4.1, 4.09, 18.4], [-5.47, 0.0, 19.77], [-2.74, 2.75, 19.77], [-4.1, 1.4, 21.14], [-1.37, 4.09, 21.14], [-2.74, 0.0, 22.5], [-5.47, 2.75, 22.5], [-1.37, 1.4, 23.87], [-4.1, 4.09, 23.87], [-5.47, 0.0, 25.24], [-2.74, 2.75, 25.24], [-4.11, 1.41, 26.62], [-1.39, 4.13, 26.61], [-2.77, 0.01, 28.02], [-5.44, 2.75, 28.05], [-1.38, 1.47, 29.3], [-4.11, 4.14, 29.46], [-5.63, -0.11, 30.96], [-2.62, 2.81, 30.79], [-0.64, 3.8, 31.48], [-2.29, 0.55, 6.59], [-0.57, 2.25, 6.58], [-4.7, 4.77, 7.83], [-3.51, 3.56, 7.97], [-12.37, 1.4, 7.46], [-0.07, 0.07, 8.82], [-13.64, 2.71, 8.88], [-15.06, 1.4, 10.19], [-12.29, 4.1, 10.19], [-13.68, 5.49, 11.55], [-16.4, 2.76, 11.57], [-12.31, 1.41, 12.92], [-15.04, 4.09, 12.93], [0.0, 0.0, 14.3], [-13.68, 2.75, 14.3], [-15.04, 1.4, 15.67], [-12.31, 4.09, 15.67], [-13.68, 0.0, 17.03], [0.0, 2.75, 17.03], [-12.31, 1.4, 18.4], [-15.04, 4.09, 18.4], [0.0, 0.0, 19.77], [-13.68, 2.75, 19.77], [-15.04, 1.4, 21.14], [-12.31, 4.09, 21.14], [-13.68, 0.0, 22.5], [0.0, 2.75, 22.5], [-12.31, 1.4, 23.87], [-15.04, 4.09, 23.87], [0.0, 0.0, 25.24], [-13.68, 2.75, 25.24], [-15.06, 1.42, 26.57], [-12.29, 4.07, 26.62], [-13.63, 5.57, 27.92], [-0.0, 2.78, 27.93], [-12.23, 1.31, 29.43], [-15.0, 4.13, 29.29], [-16.17, 0.31, 30.62], [-15.16, 2.35, 31.49], [-13.18, 3.19, 30.58], [-13.23, 0.55, 6.59], [-11.51, 2.25, 6.58], [-15.64, 4.77, 7.83], [-14.45, 3.56, 7.97], [-5.62, 5.18, 57.61], [-3.98, 4.27, 55.92], [-5.62, 5.18, 54.23], [-3.98, 4.25, 50.9], [-5.62, 5.16, 49.21], [-3.98, 4.25, 47.52], [-5.62, 5.16, 44.25], [-3.98, 4.26, 42.56], [-5.63, 5.16, 40.87], [-3.97, 4.27, 37.62], [-5.61, 5.18, 35.93], [-4.0, 4.27, 34.22], [-8.9, 5.18, 57.61], [-7.26, 4.27, 55.92], [-8.9, 5.18, 54.23], [-7.27, 4.25, 50.9], [-8.91, 5.16, 49.21], [-7.27, 4.25, 47.52], [-8.91, 5.16, 44.25], [-7.27, 4.26, 42.56], [-8.91, 5.16, 40.87], [-7.24, 4.27, 37.64], [-8.89, 5.17, 35.96], [-7.26, 4.27, 34.26], [-7.26, 2.43, 57.61], [-5.62, 1.52, 55.92], [-7.26, 2.43, 54.23], [-5.62, 1.5, 50.9], [-7.27, 2.41, 49.21], [-5.62, 1.5, 47.52], [-7.27, 2.41, 44.25], [-5.63, 1.51, 42.56], [-7.27, 2.41, 40.87], [-5.6, 1.52, 37.63], [-7.25, 2.43, 35.95], [-5.63, 1.53, 34.23], [-12.18, 5.18, 57.61], [-10.54, 4.27, 55.92], [-12.19, 5.18, 54.23], [-10.55, 4.25, 50.9], [-12.19, 5.16, 49.21], [-10.55, 4.25, 47.52], [-12.19, 5.16, 44.25], [-10.55, 4.26, 42.56], [-12.19, 5.16, 40.87], [-10.55, 4.27, 37.64], [-12.16, 5.18, 35.92], [-10.51, 4.26, 34.25], [-10.54, 2.43, 57.61], [-8.9, 1.52, 55.92], [-10.54, 2.43, 54.23], [-8.91, 1.5, 50.9], [-10.55, 2.41, 49.21], [-8.91, 1.5, 47.52], [-10.55, 2.41, 44.25], [-8.91, 1.51, 42.56], [-10.55, 2.41, 40.87], [-8.89, 1.53, 37.65], [-10.53, 2.43, 35.95], [-8.89, 1.52, 34.27], [-15.47, 5.18, 57.61], [-13.83, 4.27, 55.92], [-15.47, 5.18, 54.23], [-13.83, 4.25, 50.9], [-15.47, 5.16, 49.21], [-13.83, 4.25, 47.52], [-15.47, 5.16, 44.25], [-13.83, 4.26, 42.56], [-15.47, 5.16, 40.87], [-13.82, 4.27, 37.59], [-15.44, 5.17, 35.89], [-13.78, 4.28, 34.2], [-13.82, 2.43, 57.61], [-12.19, 1.52, 55.92], [-13.83, 2.43, 54.23], [-12.19, 1.5, 50.9], [-13.83, 2.41, 49.21], [-12.19, 1.5, 47.52], [-13.83, 2.41, 44.25], [-12.19, 1.51, 42.56], [-13.83, 2.41, 40.87], [-12.19, 1.52, 37.61], [-13.8, 2.43, 35.89], [-12.14, 1.52, 34.21], [-2.34, 5.18, 57.61], [-0.7, 4.27, 55.92], [-2.34, 5.18, 54.23], [-0.7, 4.25, 50.9], [-2.34, 5.16, 49.21], [-0.7, 4.25, 47.52], [-2.34, 5.16, 44.25], [-0.7, 4.26, 42.56], [-2.34, 5.16, 40.87], [-0.68, 4.26, 37.58], [-2.35, 5.17, 35.91], [-0.71, 4.27, 34.22], [-0.7, 2.43, 57.61], [-15.47, 1.52, 55.92], [-0.7, 2.43, 54.23], [-15.47, 1.5, 50.9], [-0.7, 2.41, 49.21], [-15.47, 1.5, 47.52], [-0.7, 2.41, 44.25], [-15.47, 1.51, 42.56], [-0.7, 2.41, 40.87], [-15.46, 1.52, 37.57], [-0.7, 2.41, 35.88], [-15.43, 1.54, 34.2], [-3.98, 2.43, 57.61], [-2.34, 1.52, 55.92], [-3.98, 2.43, 54.23], [-2.34, 1.5, 50.9], [-3.98, 2.41, 49.21], [-2.34, 1.5, 47.52], [-3.98, 2.41, 44.25], [-2.34, 1.51, 42.56], [-3.98, 2.41, 40.87], [-2.32, 1.52, 37.6], [-3.97, 2.43, 35.92], [-2.36, 1.51, 34.21]], "largest_force_eV_per_A": 0.053}, "notes_on_the_results": {"warnings": ["Si₃Ge's bare levels, and so the dipole, are those of its partly filled plane, and may be far from a real surface's. So may the line-up, where the crystals hardly bond.", "The joined cell has rearranged, moving an atom of Si in Si₃Ge by 2.0 Å, and another search could end elsewhere.", "Alone, the slab of Si₃Ge has rearranged, moving an atom of Si by 2.0 Å, much as in the joined cell. Its bare levels are that slab's, and the work is measured against it."]}, "run_times": ["structure search with the learned potential PET-MAD and D3 (240 atoms): 544 s on 16 vCPUs (AMD EPYC).", "r²SCAN+rVV10 potentials and edges of a bulk crystal in our DFT code, 2 runs (4 to 6 atoms): 4 to 6 s each on 16 vCPUs (AMD EPYC).", "HSE06 band edges of a bulk crystal in our DFT code, 2 runs (4 to 6 atoms): 7 to 15 s each on 16 vCPUs (AMD EPYC).", "r²SCAN+rVV10 relaxation of a slab in our DFT code, 4 runs (120 to 240 atoms): 312 to 3,871 s each on 16 vCPUs (AMD EPYC).", "r²SCAN+rVV10 single point of a slab in our DFT code, 3 runs (120 to 240 atoms): 89 to 530 s each on 16 vCPUs (AMD EPYC)."]}